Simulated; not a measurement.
{"material": "P4₂/mnm SnO₂(110) on P6₃/m Ca₅P₃O₁₂F(11-20)", "family": "junctions of semiconductors and insulators", "design": {"substrate": "Ca5P3O12F", "film": "SnO2", "fit": 1}, "method": "One abrupt interface between two stoichiometric slabs in vacuum, at 0 K, with the film strained to the substrate. Indices are on the axes of each space group's standard setting. Each crystal was relaxed beforehand in r²SCAN+rVV10 in VASP. The learned potential PET-MAD ranked its faces and endings, and with D3 chose the arrangement, and but for magnetic metals and some other magnets set the film's thinning and inner displacements and each slab's far face, which DFT holds as they are. r²SCAN+rVV10 in our DFT code (PAW, 480 eV, dipole correction) relaxed up to 6 Å on each side of the interface, and the same atoms of each slab alone, for up to three pairs of endings. The values are those of the pair with the highest work of separation less the cost of its two cuts, which is the potential's less what the bare slabs gain in DFT. Band edges are those of the unstrained bulk crystals in HSE06, plus any spin–orbit shift from r²SCAN in VASP, lined up by the atoms' potentials in each slab's middle, and followed to the interface along any field there.", "check_against_measurements": {"summary": "The valence offsets were compared with published measurements on 103 pairs, whatever face was measured, and the conduction offsets on 40, many of them derived from measured gaps. They were 0.91 and 0.93 eV off (root mean square). Half of the valence offsets were within 0.38 eV, but 19 missed by over 1 eV, and the worst by 3.9 eV. Sorted afterwards, those with a face that is said to be made neutral by a partly filled plane, or with a warning of a field, did no better than predicting no change, and those with a gap of over 6 eV were about 1.2 eV off. The work and the dipole are unchecked. About a fifth of the library was added after this comparison: most of its magnets, ordered alloys and semimetals, every crystal of over 24 atoms, and those with Pr, Nd or a noble gas.", "properties": {"valence offset": {"bar": "missed, with a mean error in a change of 0.92 eV, against a bar of 0.35 and 1.76 for predicting no change", "least_change_taken_as_resolved": "0.95 eV"}, "conduction offset": {"bar": "missed, with a mean error in a change of 0.70 eV, against a bar of 0.35 and 1.42 for predicting no change", "least_change_taken_as_resolved": "0.95 eV"}}}, "warnings": ["Only those faces of Ca₅P₃O₁₂F that have small cells were tried, so it may have one of lower energy.", "Nothing tests how far the two crystals would react in time, or whether this interface could be grown. Other faces, endings or oxygen contents can give very different values."], "caution": "Some of these results are doubtful; see the notes after them.", "substrate": {"formula": "Ca5P3O12F", "space_group": "P6_3/m", "lattice_lengths_A": [9.32, 9.32, 6.859], "face": "(11-20)", "cells_in_the_ending": 1, "outer_planes_before_relaxing": "Ca₂OF, O₄ at 1.1 Å, Ca₂PO at 1.4 Å, PO₂ at 1.9 Å (the cut goes through a plane of Ca₄O₂F₂, and leaves it partly filled, with Ca₂OF)", "on_the_relaxed_bare_face": "each element's outermost atom lies at a depth of 0.0 Å for O, 0.6 Å for F, 0.7 Å for Ca and 1.3 Å for P", "hse06_gap_eV": 7.54, "r2scan_rvv10_gap_without_spin_orbit_coupling_eV": 6.38, "spin_orbit_coupling_included": false, "bare_ionisation_energy_eV": 7.09, "bare_electron_affinity_eV": -0.45}, "film": {"formula": "SnO2", "space_group": "P4_2/mnm", "lattice_lengths_A": [4.752, 4.752, 3.205], "face": "(110)", "cells_in_the_ending": 1, "outer_planes_before_relaxing": "O, Sn₂O₂ at 1.3 Å, O at 2.6 Å", "on_the_relaxed_bare_face": "each element's outermost atom lies at a depth of 0.0 Å for O and 1.2 Å for Sn", "note": "The lattice lengths are the unstrained crystal's, and the bare levels the strained film's.", "hse06_gap_eV": 2.85, "r2scan_rvv10_gap_without_spin_orbit_coupling_eV": 1.75, "spin_orbit_coupling_included": true, "bare_ionisation_energy_eV": 9.02, "bare_electron_affinity_eV": 6.17}, "fit": "5 cells of SnO₂(110) on 1 of Ca₅P₃O₁₂F(11-20), with [1-10] along [0001], in 110.7 Å² and 348 atoms; the film is strained by +2.1% and +0.7% in the plane and −0.1% along its normal", "values": {"valence_offset_eV": 0.37, "conduction_offset_eV": -4.33, "work_of_separation_J_per_m2": 1.49, "shortest_distance_across_A": 2.02, "interface_dipole_eV": 2.3, "alignment": "straddling (type I), with the lower conduction edge in SnO₂ and the higher valence edge in SnO₂"}, "standard_errors": {}, "definitions": {"valence_offset_eV": "The film's valence edge less the substrate's.", "conduction_offset_eV": "The film's conduction edge less the substrate's.", "work_of_separation_J_per_m2": "The energy to part the interface into two relaxed slabs, with the film still strained.", "shortest_distance_across_A": "The shortest distance between an atom of the substrate and one of the film.", "interface_dipole_eV": "How far joining raises the film's levels against the substrate's, from where a common vacuum level puts them."}, "search": ["the learned potential PET-MAD, with D3's dispersion, relaxed 32 placings, and has a work of separation of 1.46 J/m² for this one", "Ca₅P₃O₁₂F ends, before relaxing and in one cell of its face, in Ca₂OF, O₄ at 1.1 Å, Ca₂PO at 1.4 Å, PO₂ at 1.9 Å (the cut goes through a plane of Ca₄O₂F₂, and leaves it partly filled, with Ca₂OF)", "SnO₂ ends, before relaxing and in one cell of its face, in O, Sn₂O₂ at 1.3 Å, O at 2.6 Å"], "other_endings": [], "bonding": "shortest distance across 2.02 Å (Sn–F, the film's atom first); contacts within 1.17 times their covalent radii and 0.7 Å of both atoms' shortest: Sn–F 0.9 per nm² at 2.02 Å, Sn–O 3.6 per nm² at 2.05–2.25 Å, O–Ca 7.2 per nm² at 2.24–2.72 Å", "structure": {"cell_A": [[6.859, 0.0, 0.0], [0.0, 16.142, 0.0], [0.0, 0.0, 53.76]], "symbols": "O Ca Ca F O O O O P Ca Ca O P O O O O O O P Ca Ca P O O O O O O P O Ca Ca P O O O O O Ca Ca Ca Ca F F O O O O O P Ca Ca O P O O O O O O P Ca Ca P O O O O O O P O Ca Ca P O O O O O Ca Ca Ca Ca F F O O O O O P Ca Ca O P O O O O O O P Ca Ca P O O O O O O P O Ca Ca P O O O O O Ca Ca Ca Ca F F O O O O O P Ca Ca O P O O O O O O P Ca Ca P O O O O O O P O Ca Ca P O O O O Ca Ca F O O Sn Sn O O O O Sn Sn O O O O Sn Sn O O O O Sn Sn O O O O Sn Sn O O O O Sn Sn O O O O Sn Sn O O O O Sn Sn O O O O Sn Sn O O O O Sn Sn O O O O Sn Sn O O O O Sn Sn O O O O Sn Sn O O O O Sn Sn O O O O Sn Sn O O O O Sn Sn O O O O Sn Sn O O O O Sn Sn O O O O Sn Sn O O O O Sn Sn O O O O Sn Sn O O O O Sn Sn O O O O Sn Sn O O O O Sn Sn O O O O Sn Sn O O O O Sn Sn O O O O Sn Sn O O O O Sn Sn O O O O Sn Sn O O O O Sn Sn O O O", "substrate_atoms": 168, "positions_from_the_learned_potential_A": [[1.61, 7.06, 7.37], [0.19, 10.88, 8.05], [0.27, 5.38, 8.12], [5.16, 16.05, 7.92], [1.57, 12.49, 8.3], [2.69, 2.26, 8.5], [0.26, 3.02, 8.52], [1.63, 9.36, 8.48], [1.68, 7.84, 8.67], [4.99, 1.93, 8.85], [5.11, 14.26, 9.12], [5.15, 11.89, 8.93], [1.65, 3.09, 9.24], [1.98, 4.6, 9.35], [5.21, 5.47, 9.29], [0.42, 7.36, 9.52], [2.88, 7.52, 9.59], [2.9, 14.22, 9.59], [0.43, 14.19, 9.77], [1.68, 13.29, 9.58], [1.7, 0.15, 10.05], [5.04, 7.87, 10.19], [5.14, 11.07, 10.25], [3.99, 10.07, 10.39], [6.42, 10.18, 10.18], [6.32, 0.7, 10.49], [3.85, 0.72, 10.63], [1.57, 2.51, 10.68], [4.94, 3.36, 10.73], [5.16, 4.89, 10.71], [1.76, 12.38, 10.85], [1.78, 9.99, 11.07], [1.79, 6.07, 11.18], [5.13, 0.26, 11.35], [5.12, 14.88, 11.53], [4.04, 5.6, 11.51], [6.47, 5.17, 11.49], [5.17, 12.02, 11.46], [1.72, 15.15, 12.07], [6.83, 2.76, 12.32], [0.02, 13.44, 12.3], [3.42, 13.42, 12.35], [3.38, 2.64, 12.34], [1.76, 8.08, 12.34], [5.29, 8.09, 12.38], [5.18, 1.01, 12.68], [1.74, 4.17, 13.11], [2.96, 10.85, 13.12], [0.49, 10.83, 13.1], [1.71, 1.28, 13.22], [1.71, 15.9, 13.42], [5.14, 10.08, 13.42], [5.14, 6.12, 13.53], [5.14, 3.77, 13.68], [1.71, 11.29, 13.91], [1.71, 12.83, 13.94], [5.14, 13.51, 14.0], [0.48, 15.45, 14.21], [2.95, 15.45, 14.21], [2.95, 6.01, 14.33], [0.48, 6.01, 14.33], [1.71, 5.1, 14.33], [1.71, 8.13, 14.62], [5.14, 16.08, 14.71], [5.14, 2.97, 15.0], [3.91, 2.06, 15.0], [6.38, 2.06, 15.0], [6.38, 8.76, 15.12], [3.91, 8.76, 15.12], [1.71, 10.7, 15.33], [5.14, 11.38, 15.38], [5.14, 12.93, 15.42], [1.71, 4.3, 15.65], [1.71, 1.95, 15.8], [1.71, 14.14, 15.91], [5.14, 8.31, 15.91], [5.14, 6.79, 16.11], [3.91, 13.39, 16.2], [6.38, 13.39, 16.2], [5.14, 3.91, 16.21], [1.71, 7.09, 16.73], [0.0, 10.76, 16.99], [6.85, 5.38, 16.99], [3.43, 5.38, 16.99], [3.42, 10.76, 16.99], [1.71, 16.14, 16.99], [5.14, 16.14, 16.99], [5.14, 9.06, 17.26], [1.71, 12.23, 17.78], [2.95, 2.76, 17.79], [0.48, 2.76, 17.79], [1.71, 9.35, 17.88], [1.71, 7.83, 18.08], [5.14, 2.01, 18.08], [5.14, 14.2, 18.19], [5.14, 11.84, 18.34], [1.71, 3.22, 18.57], [1.71, 4.76, 18.6], [5.14, 5.44, 18.66], [0.48, 7.38, 18.87], [2.95, 7.38, 18.87], [2.95, 14.08, 18.99], [0.48, 14.08, 18.99], [1.71, 13.17, 18.99], [1.71, 0.06, 19.28], [5.14, 8.01, 19.37], [5.14, 11.04, 19.66], [3.91, 10.13, 19.66], [6.38, 10.13, 19.66], [6.38, 0.69, 19.78], [3.91, 0.69, 19.78], [1.71, 2.63, 19.99], [5.14, 3.31, 20.04], [5.14, 4.85, 20.08], [1.71, 12.37, 20.31], [1.71, 10.02, 20.46], [1.71, 6.06, 20.57], [5.14, 0.24, 20.57], [5.12, 14.87, 20.8], [3.92, 5.31, 20.88], [6.37, 5.31, 20.87], [5.11, 11.99, 20.87], [1.53, 15.18, 21.45], [0.06, 2.67, 21.7], [6.82, 13.41, 21.59], [3.41, 13.43, 21.83], [3.46, 2.76, 21.69], [1.7, 8.08, 21.7], [5.01, 8.03, 21.57], [5.18, 1.02, 21.92], [1.75, 4.28, 22.18], [2.93, 10.89, 22.4], [0.43, 10.72, 22.26], [1.86, 1.32, 22.52], [1.8, 15.94, 22.77], [5.14, 10.0, 22.65], [5.2, 6.17, 22.83], [4.93, 3.93, 23.53], [1.59, 11.2, 23.14], [1.5, 12.75, 23.23], [5.49, 13.74, 23.54], [0.7, 15.68, 23.82], [3.11, 15.36, 23.34], [2.93, 6.04, 23.64], [0.5, 5.98, 23.52], [1.72, 5.07, 23.5], [1.55, 8.07, 24.01], [5.23, 16.07, 24.04], [5.16, 2.84, 24.62], [3.97, 1.87, 24.55], [6.44, 2.08, 24.26], [6.08, 8.25, 24.22], [3.71, 8.55, 24.76], [1.55, 10.5, 24.48], [5.26, 11.38, 24.37], [5.1, 12.85, 24.75], [1.8, 4.08, 24.64], [1.7, 1.84, 25.15], [1.51, 13.96, 25.19], [5.09, 8.24, 25.38], [5.12, 6.86, 26.12], [3.63, 13.07, 25.1], [5.98, 13.19, 26.0], [5.24, 3.51, 26.02], [3.51, 5.13, 25.79], [3.42, 10.75, 25.73], [5.57, 16.12, 26.26], [5.39, 9.42, 26.34], [5.41, 12.92, 46.39], [1.99, 12.93, 44.99], [5.42, 14.54, 45.23], [0.72, 14.54, 45.24], [3.25, 14.54, 45.23], [5.42, 12.92, 43.8], [1.99, 12.93, 42.99], [5.42, 12.92, 41.76], [1.99, 14.54, 41.68], [4.08, 14.54, 41.71], [6.76, 14.54, 41.71], [1.99, 12.92, 40.43], [5.42, 12.93, 39.67], [1.99, 12.93, 38.37], [5.42, 14.54, 38.37], [0.66, 14.53, 38.37], [3.32, 14.55, 38.37], [5.42, 12.92, 37.07], [1.99, 12.93, 36.31], [5.42, 12.93, 35.01], [1.99, 14.54, 35.01], [4.09, 14.53, 35.01], [6.75, 14.55, 35.01], [1.99, 12.92, 33.72], [5.42, 12.93, 32.96], [2.0, 12.93, 31.69], [5.43, 14.54, 31.64], [0.66, 14.54, 31.66], [3.33, 14.55, 31.67], [5.4, 12.92, 30.31], [2.05, 12.93, 29.66], [5.49, 12.96, 28.2], [2.05, 14.54, 28.32], [4.16, 14.54, 28.19], [6.79, 14.56, 28.34], [1.9, 12.89, 27.12], [5.41, 0.01, 46.39], [1.99, 0.01, 44.99], [5.42, 1.62, 45.23], [0.72, 1.63, 45.24], [3.25, 1.63, 45.23], [5.42, 0.01, 43.8], [1.99, 0.01, 42.99], [5.42, 0.01, 41.76], [1.99, 1.62, 41.68], [4.08, 1.62, 41.71], [6.76, 1.63, 41.71], [1.99, 0.01, 40.43], [5.42, 0.01, 39.67], [1.99, 0.01, 38.37], [5.42, 1.63, 38.37], [0.66, 1.62, 38.37], [3.32, 1.63, 38.37], [5.42, 0.01, 37.07], [1.99, 0.01, 36.31], [5.42, 0.01, 35.01], [1.99, 1.63, 35.01], [4.09, 1.62, 35.01], [6.75, 1.63, 35.01], [1.99, 0.01, 33.72], [5.42, 0.01, 32.96], [1.99, 0.01, 31.68], [5.42, 1.63, 31.65], [0.66, 1.62, 31.65], [3.32, 1.63, 31.66], [5.42, 0.02, 30.34], [2.04, 0.01, 29.62], [5.47, 0.01, 28.28], [2.03, 1.6, 28.32], [4.14, 1.6, 28.23], [6.75, 1.67, 28.2], [1.97, 0.01, 26.95], [5.41, 3.24, 46.39], [1.99, 3.24, 44.99], [5.42, 4.85, 45.23], [0.72, 4.86, 45.24], [3.25, 4.86, 45.23], [5.42, 3.24, 43.8], [1.99, 3.24, 42.99], [5.42, 3.24, 41.76], [1.99, 4.85, 41.68], [4.08, 4.85, 41.71], [6.76, 4.85, 41.71], [1.99, 3.24, 40.43], [5.42, 3.24, 39.67], [1.99, 3.24, 38.37], [5.42, 4.85, 38.37], [0.66, 4.85, 38.37], [3.32, 4.86, 38.37], [5.42, 3.24, 37.07], [1.99, 3.24, 36.31], [5.42, 3.24, 35.01], [1.99, 4.85, 35.01], [4.09, 4.85, 35.01], [6.75, 4.86, 35.01], [1.99, 3.24, 33.72], [5.42, 3.24, 32.96], [1.98, 3.24, 31.68], [5.41, 4.84, 31.67], [0.65, 4.85, 31.66], [3.31, 4.85, 31.66], [5.4, 3.25, 30.32], [1.98, 3.23, 29.64], [5.39, 3.23, 28.23], [1.88, 4.83, 28.35], [4.09, 4.88, 28.14], [6.67, 4.87, 28.2], [2.07, 3.2, 27.06], [5.41, 6.47, 46.39], [1.99, 6.47, 44.99], [5.42, 8.08, 45.23], [0.72, 8.08, 45.24], [3.25, 8.08, 45.23], [5.42, 6.47, 43.8], [1.99, 6.47, 42.99], [5.42, 6.47, 41.76], [1.99, 8.08, 41.68], [4.08, 8.08, 41.71], [6.76, 8.08, 41.71], [1.99, 6.47, 40.43], [5.42, 6.47, 39.67], [1.99, 6.47, 38.37], [5.42, 8.08, 38.37], [0.66, 8.08, 38.37], [3.32, 8.09, 38.37], [5.42, 6.47, 37.07], [1.99, 6.47, 36.31], [5.42, 6.47, 35.01], [1.99, 8.08, 35.01], [4.09, 8.08, 35.01], [6.75, 8.09, 35.01], [1.99, 6.47, 33.72], [5.42, 6.47, 32.96], [1.98, 6.47, 31.67], [5.41, 8.08, 31.68], [0.65, 8.08, 31.68], [3.31, 8.07, 31.68], [5.41, 6.45, 30.37], [1.96, 6.44, 29.63], [5.4, 6.51, 28.33], [2.0, 8.05, 28.3], [4.09, 8.09, 28.44], [6.75, 8.05, 28.35], [2.04, 6.42, 27.02], [5.41, 9.7, 46.39], [1.99, 9.7, 44.99], [5.42, 11.31, 45.23], [0.72, 11.31, 45.24], [3.25, 11.31, 45.23], [5.42, 9.69, 43.8], [1.99, 9.7, 42.99], [5.42, 9.7, 41.76], [1.99, 11.31, 41.68], [4.08, 11.31, 41.71], [6.76, 11.31, 41.71], [1.99, 9.7, 40.43], [5.42, 9.7, 39.67], [1.99, 9.7, 38.37], [5.42, 11.31, 38.37], [0.66, 11.31, 38.37], [3.32, 11.32, 38.37], [5.42, 9.7, 37.07], [1.99, 9.7, 36.31], [5.42, 9.7, 35.01], [1.99, 11.31, 35.01], [4.09, 11.31, 35.01], [6.75, 11.32, 35.01], [1.99, 9.7, 33.72], [5.42, 9.7, 32.96], [1.99, 9.69, 31.69], [5.42, 11.33, 31.67], [0.66, 11.32, 31.66], [3.32, 11.31, 31.68], [5.4, 9.71, 30.39], [1.99, 9.68, 29.67], [5.44, 9.68, 28.38], [1.93, 11.3, 28.41], [4.13, 11.33, 28.04], [6.71, 11.3, 28.33], [2.01, 9.7, 27.13]], "relaxed_positions_A": [[1.61, 7.06, 7.37], [0.19, 10.88, 8.05], [0.27, 5.38, 8.12], [5.16, 16.05, 7.92], [1.57, 12.49, 8.3], [2.69, 2.26, 8.5], [0.26, 3.02, 8.52], [1.63, 9.36, 8.48], [1.68, 7.84, 8.67], [4.99, 1.93, 8.85], [5.11, 14.26, 9.12], [5.15, 11.89, 8.93], [1.65, 3.09, 9.24], [1.98, 4.6, 9.35], [5.21, 5.47, 9.29], [0.42, 7.36, 9.52], [2.88, 7.52, 9.59], [2.9, 14.22, 9.59], [0.43, 14.19, 9.77], [1.68, 13.29, 9.58], [1.7, 0.15, 10.05], [5.04, 7.87, 10.19], [5.14, 11.07, 10.25], [3.99, 10.07, 10.39], [6.42, 10.18, 10.18], [6.32, 0.7, 10.49], [3.85, 0.72, 10.63], [1.57, 2.51, 10.68], [4.94, 3.36, 10.73], [5.16, 4.89, 10.71], [1.76, 12.38, 10.85], [1.78, 9.99, 11.07], [1.79, 6.07, 11.18], [5.13, 0.26, 11.35], [5.12, 14.88, 11.53], [4.04, 5.6, 11.51], [6.47, 5.17, 11.49], [5.17, 12.02, 11.46], [1.72, 15.15, 12.07], [6.83, 2.76, 12.32], [0.02, 13.44, 12.3], [3.42, 13.42, 12.35], [3.38, 2.64, 12.34], [1.76, 8.08, 12.34], [5.29, 8.09, 12.38], [5.18, 1.01, 12.68], [1.74, 4.17, 13.11], [2.96, 10.85, 13.12], [0.49, 10.83, 13.1], [1.71, 1.28, 13.22], [1.71, 15.9, 13.42], [5.14, 10.08, 13.42], [5.14, 6.12, 13.53], [5.14, 3.77, 13.68], [1.71, 11.29, 13.91], [1.71, 12.83, 13.94], [5.14, 13.51, 14.0], [0.48, 15.45, 14.21], [2.95, 15.45, 14.21], [2.95, 6.01, 14.33], [0.48, 6.01, 14.33], [1.71, 5.1, 14.33], [1.71, 8.13, 14.62], [5.14, 16.08, 14.71], [5.14, 2.97, 15.0], [3.91, 2.06, 15.0], [6.38, 2.06, 15.0], [6.38, 8.76, 15.12], [3.91, 8.76, 15.12], [1.71, 10.7, 15.33], [5.14, 11.38, 15.38], [5.14, 12.93, 15.42], [1.71, 4.3, 15.65], [1.71, 1.95, 15.8], [1.71, 14.14, 15.91], [5.14, 8.31, 15.91], [5.14, 6.79, 16.11], [3.91, 13.39, 16.2], [6.38, 13.39, 16.2], [5.14, 3.91, 16.21], [1.71, 7.09, 16.73], [0.0, 10.76, 16.99], [6.85, 5.38, 16.99], [3.43, 5.38, 16.99], [3.42, 10.76, 16.99], [1.71, 16.14, 16.99], [5.14, 16.14, 16.99], [5.14, 9.06, 17.26], [1.71, 12.23, 17.78], [2.95, 2.76, 17.79], [0.48, 2.76, 17.79], [1.71, 9.35, 17.88], [1.71, 7.83, 18.08], [5.14, 2.01, 18.08], [5.14, 14.2, 18.19], [5.14, 11.84, 18.34], [1.71, 3.22, 18.57], [1.71, 4.76, 18.6], [5.14, 5.44, 18.66], [0.48, 7.38, 18.87], [2.95, 7.38, 18.87], [2.95, 14.08, 18.99], [0.48, 14.08, 18.99], [1.71, 13.17, 18.99], [1.71, 0.06, 19.28], [5.14, 8.01, 19.37], [5.14, 11.04, 19.66], [3.91, 10.13, 19.66], [6.38, 10.13, 19.66], [6.38, 0.69, 19.78], [3.91, 0.69, 19.78], [1.71, 2.63, 19.99], [5.14, 3.31, 20.04], [5.14, 4.85, 20.08], [1.71, 12.37, 20.31], [1.71, 10.02, 20.46], [1.71, 6.06, 20.57], [5.14, 0.24, 20.57], [5.12, 14.87, 20.8], [3.92, 5.3, 20.89], [6.37, 5.31, 20.88], [5.11, 11.98, 20.88], [1.53, 15.18, 21.46], [0.06, 2.66, 21.68], [6.82, 13.4, 21.58], [3.4, 13.43, 21.8], [3.46, 2.76, 21.67], [1.69, 8.08, 21.72], [5.01, 8.04, 21.58], [5.17, 1.02, 21.92], [1.74, 4.27, 22.19], [2.93, 10.89, 22.41], [0.43, 10.72, 22.26], [1.87, 1.32, 22.53], [1.81, 15.94, 22.78], [5.14, 10.01, 22.64], [5.19, 6.17, 22.82], [4.9, 3.93, 23.57], [1.59, 11.2, 23.14], [1.5, 12.75, 23.23], [5.5, 13.73, 23.56], [0.72, 15.69, 23.83], [3.11, 15.35, 23.35], [2.93, 6.04, 23.65], [0.49, 5.97, 23.54], [1.71, 5.07, 23.52], [1.55, 8.06, 24.02], [5.23, 16.07, 24.03], [5.16, 2.83, 24.64], [3.97, 1.86, 24.59], [6.44, 2.09, 24.26], [6.08, 8.24, 24.22], [3.71, 8.54, 24.77], [1.55, 10.49, 24.48], [5.26, 11.38, 24.38], [5.1, 12.85, 24.76], [1.8, 4.08, 24.66], [1.7, 1.84, 25.14], [1.52, 13.96, 25.19], [5.09, 8.24, 25.39], [5.13, 6.86, 26.12], [3.64, 13.06, 25.12], [5.98, 13.18, 26.02], [5.24, 3.5, 26.05], [3.52, 5.12, 25.78], [3.42, 10.74, 25.73], [5.57, 16.12, 26.26], [5.38, 9.42, 26.34], [5.41, 12.92, 46.39], [1.99, 12.93, 44.98], [5.42, 14.54, 45.23], [0.72, 14.54, 45.23], [3.25, 14.54, 45.23], [5.42, 12.92, 43.8], [1.99, 12.92, 42.99], [5.42, 12.92, 41.75], [1.99, 14.54, 41.67], [4.08, 14.54, 41.71], [6.76, 14.54, 41.71], [1.99, 12.92, 40.42], [5.42, 12.92, 39.67], [1.99, 12.92, 38.37], [5.42, 14.54, 38.37], [0.66, 14.53, 38.37], [3.32, 14.55, 38.37], [5.42, 12.92, 37.07], [1.99, 12.92, 36.31], [5.42, 12.92, 35.01], [1.99, 14.54, 35.01], [4.09, 14.53, 35.01], [6.75, 14.55, 35.01], [1.99, 12.92, 33.71], [5.42, 12.92, 32.96], [2.0, 12.93, 31.68], [5.43, 14.53, 31.63], [0.66, 14.54, 31.66], [3.33, 14.55, 31.68], [5.41, 12.92, 30.31], [2.06, 12.93, 29.66], [5.5, 12.95, 28.18], [2.05, 14.54, 28.32], [4.16, 14.54, 28.2], [6.79, 14.56, 28.35], [1.89, 12.89, 27.12], [5.41, 0.01, 46.39], [1.99, 0.01, 44.98], [5.42, 1.62, 45.23], [0.72, 1.63, 45.23], [3.25, 1.63, 45.23], [5.42, 0.01, 43.8], [1.99, 0.01, 42.99], [5.42, 0.01, 41.75], [1.99, 1.62, 41.67], [4.08, 1.62, 41.71], [6.76, 1.62, 41.71], [1.99, 0.01, 40.42], [5.42, 0.01, 39.67], [1.99, 0.01, 38.37], [5.42, 1.62, 38.37], [0.66, 1.62, 38.37], [3.32, 1.63, 38.37], [5.42, 0.01, 37.07], [1.99, 0.01, 36.31], [5.42, 0.01, 35.01], [1.99, 1.62, 35.01], [4.09, 1.62, 35.01], [6.75, 1.63, 35.01], [1.99, 0.01, 33.71], [5.42, 0.01, 32.96], [1.99, 0.01, 31.67], [5.42, 1.63, 31.65], [0.65, 1.62, 31.66], [3.32, 1.63, 31.66], [5.43, 0.02, 30.34], [2.04, 0.01, 29.62], [5.48, 0.01, 28.28], [2.03, 1.6, 28.32], [4.14, 1.61, 28.25], [6.76, 1.66, 28.2], [1.97, 0.01, 26.97], [5.41, 3.24, 46.39], [1.99, 3.24, 44.98], [5.42, 4.85, 45.23], [0.72, 4.85, 45.23], [3.25, 4.86, 45.23], [5.42, 3.24, 43.8], [1.99, 3.24, 42.99], [5.42, 3.24, 41.75], [1.99, 4.85, 41.67], [4.08, 4.85, 41.71], [6.76, 4.85, 41.71], [1.99, 3.24, 40.42], [5.42, 3.24, 39.67], [1.99, 3.24, 38.37], [5.42, 4.85, 38.37], [0.66, 4.85, 38.37], [3.32, 4.86, 38.37], [5.42, 3.24, 37.07], [1.99, 3.24, 36.31], [5.42, 3.24, 35.01], [1.99, 4.85, 35.01], [4.09, 4.85, 35.01], [6.75, 4.86, 35.01], [1.99, 3.24, 33.71], [5.42, 3.24, 32.96], [1.99, 3.24, 31.68], [5.41, 4.84, 31.66], [0.65, 4.84, 31.67], [3.32, 4.85, 31.67], [5.4, 3.25, 30.31], [1.98, 3.23, 29.64], [5.4, 3.23, 28.22], [1.89, 4.83, 28.34], [4.09, 4.88, 28.14], [6.68, 4.87, 28.21], [2.08, 3.2, 27.07], [5.41, 6.47, 46.39], [1.99, 6.47, 44.98], [5.42, 8.08, 45.23], [0.72, 8.08, 45.23], [3.25, 8.08, 45.23], [5.42, 6.46, 43.8], [1.99, 6.47, 42.99], [5.42, 6.47, 41.75], [1.99, 8.08, 41.67], [4.08, 8.08, 41.71], [6.76, 8.08, 41.71], [1.99, 6.47, 40.42], [5.42, 6.47, 39.67], [1.99, 6.47, 38.37], [5.42, 8.08, 38.37], [0.66, 8.08, 38.37], [3.32, 8.09, 38.37], [5.42, 6.47, 37.07], [1.99, 6.47, 36.31], [5.42, 6.47, 35.01], [1.99, 8.08, 35.01], [4.09, 8.08, 35.01], [6.75, 8.09, 35.01], [1.99, 6.47, 33.71], [5.42, 6.47, 32.96], [1.98, 6.46, 31.67], [5.41, 8.08, 31.68], [0.64, 8.08, 31.68], [3.32, 8.07, 31.68], [5.41, 6.45, 30.37], [1.96, 6.44, 29.63], [5.41, 6.5, 28.32], [2.0, 8.05, 28.29], [4.09, 8.08, 28.45], [6.76, 8.05, 28.34], [2.05, 6.42, 27.02], [5.41, 9.69, 46.39], [1.99, 9.7, 44.98], [5.42, 11.31, 45.23], [0.72, 11.31, 45.23], [3.25, 11.31, 45.23], [5.42, 9.69, 43.8], [1.99, 9.7, 42.99], [5.42, 9.69, 41.75], [1.99, 11.31, 41.67], [4.08, 11.31, 41.71], [6.76, 11.31, 41.71], [1.99, 9.69, 40.42], [5.42, 9.7, 39.67], [1.99, 9.7, 38.37], [5.42, 11.31, 38.37], [0.66, 11.3, 38.37], [3.32, 11.32, 38.37], [5.42, 9.69, 37.07], [1.99, 9.7, 36.31], [5.42, 9.7, 35.01], [1.99, 11.31, 35.01], [4.09, 11.3, 35.01], [6.75, 11.32, 35.01], [1.99, 9.69, 33.71], [5.42, 9.7, 32.96], [1.99, 9.69, 31.68], [5.42, 11.33, 31.66], [0.66, 11.32, 31.67], [3.33, 11.31, 31.69], [5.41, 9.71, 30.39], [1.99, 9.68, 29.67], [5.45, 9.68, 28.37], [1.93, 11.3, 28.4], [4.13, 11.33, 28.05], [6.72, 11.29, 28.33], [2.01, 9.69, 27.12]], "largest_force_eV_per_A": 0.073}, "notes_on_the_results": {"warnings": ["Ca₅P₃O₁₂F's bare levels, and so the dipole, are those of its partly filled plane, and may be far from a real surface's. So may the line-up, where the crystals hardly bond.", "The joined cell has rearranged, moving an atom of F in Ca₅P₃O₁₂F by 3.0 Å, and another search could end elsewhere.", "The crystals have begun to react or mix, and the values include that. These atoms have lost at least half of their shortest bonds to their own crystal, and are bonded to the other: 1 F of Ca₅P₃O₁₂F (from Ca to Sn)."]}, "run_times": ["structure search with the learned potential PET-MAD and D3 (348 atoms): 1,522 s on 16 vCPUs (AMD EPYC).", "r²SCAN+rVV10 potentials and edges of a bulk crystal in our DFT code, 2 runs (6 to 42 atoms): 6 to 20 s each on 16 vCPUs (AMD EPYC, Intel Xeon).", "HSE06 band edges of a bulk crystal in our DFT code (42 atoms): 17 s on 60 vCPUs (AMD EPYC).", "HSE06 band edges of a bulk crystal in our DFT code (6 atoms): 5 s on 16 vCPUs (AMD EPYC).", "r²SCAN+rVV10 relaxation of a slab in our DFT code, 3 runs (168 to 348 atoms): 214 to 1,772 s each on 16 vCPUs (Intel Xeon).", "r²SCAN+rVV10 single point of a slab in our DFT code (348 atoms): 571 s on 60 vCPUs (Intel Xeon).", "r²SCAN+rVV10 single point of a slab in our DFT code, 2 runs (168 to 180 atoms): 192 to 252 s each on 16 vCPUs (Intel Xeon)."]}